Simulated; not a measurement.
{"series": "Selective deposition: Hf(NMe₂)₄ [tetrakis(dimethylamido)hafnium] on a layer of butanal on each surface", "what_changes": "the surface", "about": "These values are gathered from the members' own records, and the series may have further members that aren't given here. A pair of members is compared in the methods that have both. The methods disagree on it if two put it in opposite orders, each by more than any stated margin, and it's otherwise too close to tell if one is within that margin. Signs are counted likewise. A percentage is null where the mean size is within the margin. Agreement between methods doesn't show that they're right.", "quantities": [{"quantity": "the whole precursor's adsorption energy on the full layer, in eV", "methods_and_checks": ["Plane-wave PAW DFT on slabs in the DFT code. Learned potentials proposed the structures, r²SCAN+rVV10 converged them, and any other method is a single point on those. Energies have no zero-point terms. Each member has the fastest of its searched reactions, by transition-state theory at 250 °C and 10 Pa, so the sort can change along the series. A product can fall back until its by-product leaves, or until a further step uses it up, which is assumed to take a second. An H atom that splits off an arriving molecule on a metal is assumed not to return. The layer is one packing in a small periodic cell, on an ideal slab, and a missing molecule repeats in every cell. A real layer has a range of gaps, and boundaries and dirt, and can spread aside to make room. A co-reactant can also change it, as by hydrolysing a silane's remaining ligands. So these numbers don't say whether a real film grows. No barrier in a layer has been checked against a measurement. Forty cases on layers were searched again, from another seed and with twice the effort. In r²SCAN+rVV10, 76 bound states moved by 0.06 eV on average (5% of the binding), and three were lower by 0.2 to 0.9 eV. 126 reactions' tops moved by 0.15 eV (13% of their mean distance from the gas's level): 12 were lower by 0.2 to 1.3 eV, and 14 higher by 0.2 to 1.0. So the fastest rate at 250 °C moved over a hundredfold on 17 of 75 faces. Both searches share their potentials and their rules for sites, and can miss the same path. These are calculated steps on ideal slabs, and no forecast of whether or where a film grows, even where the methods agree. A rule that we built on such steps called 22 of 50 published cases of selective deposition rightly (44%), where always saying “no selectivity” gets 25."], "members": [{"member": "amorphous Si₃N₄ with 4.3 NH₂ and 4.3 NH per nm²", "r²SCAN+rVV10": -1.19, "rev-vdW-DF2": -0.85, "optB88-vdW": -1.28, "HSE06-D3(BJ)": -1.21}, {"member": "bare C54-TiSi₂(001)", "r²SCAN+rVV10": -0.99, "rev-vdW-DF2": -0.88, "optB88-vdW": -1.3}, {"member": "bare Mo(110)", "r²SCAN+rVV10": -0.61, "rev-vdW-DF2": -0.52, "optB88-vdW": -0.77}, {"member": "bare Pt(111)", "r²SCAN+rVV10": -0.63, "rev-vdW-DF2": -0.53, "optB88-vdW": -0.81}, {"member": "bare Ru(0001)", "r²SCAN+rVV10": -0.76, "rev-vdW-DF2": -0.64, "optB88-vdW": -0.94}, {"member": "bare TiN(100)", "r²SCAN+rVV10": -0.67, "rev-vdW-DF2": -0.6, "optB88-vdW": -0.96}, {"member": "bare W(110)", "r²SCAN+rVV10": -0.71, "rev-vdW-DF2": -0.57, "optB88-vdW": -0.91}, {"member": "bare cubic TaN(100), distorted", "note": "Our TaN(100) has only three planes, which may be too few. ", "r²SCAN+rVV10": -0.73, "rev-vdW-DF2": -0.61, "optB88-vdW": -0.92}, {"member": "hydroxylated monoclinic ZrO₂(-111), with 4.5 bridging OH per nm²", "r²SCAN+rVV10": -0.8, "rev-vdW-DF2": -0.66, "optB88-vdW": -1.04, "HSE06-D3(BJ)": -0.86, "ωB97M-V": -0.92}]}, {"quantity": "the energy of the fastest reaction's top on the full layer, from the reactants, in eV", "methods_and_checks": ["Plane-wave PAW DFT on slabs in the DFT code. Learned potentials proposed the structures, r²SCAN+rVV10 converged them, and any other method is a single point on those. Energies have no zero-point terms. Each member has the fastest of its searched reactions, by transition-state theory at 250 °C and 10 Pa, so the sort can change along the series. A product can fall back until its by-product leaves, or until a further step uses it up, which is assumed to take a second. An H atom that splits off an arriving molecule on a metal is assumed not to return. The layer is one packing in a small periodic cell, on an ideal slab, and a missing molecule repeats in every cell. A real layer has a range of gaps, and boundaries and dirt, and can spread aside to make room. A co-reactant can also change it, as by hydrolysing a silane's remaining ligands. So these numbers don't say whether a real film grows. No barrier in a layer has been checked against a measurement. Forty cases on layers were searched again, from another seed and with twice the effort. In r²SCAN+rVV10, 76 bound states moved by 0.06 eV on average (5% of the binding), and three were lower by 0.2 to 0.9 eV. 126 reactions' tops moved by 0.15 eV (13% of their mean distance from the gas's level): 12 were lower by 0.2 to 1.3 eV, and 14 higher by 0.2 to 1.0. So the fastest rate at 250 °C moved over a hundredfold on 17 of 75 faces. Both searches share their potentials and their rules for sites, and can miss the same path. These are calculated steps on ideal slabs, and no forecast of whether or where a film grows, even where the methods agree. A rule that we built on such steps called 22 of 50 published cases of selective deposition rightly (44%), where always saying “no selectivity” gets 25."], "members": [{"member": "amorphous Si₃N₄ with 4.3 NH₂ and 4.3 NH per nm²", "note": "N–H* + Hf(NMe₂)₄ → N–Hf(NMe₂)₃* + HNMe₂.", "rev-vdW-DF2": -0.6, "optB88-vdW": -1.0, "HSE06-D3(BJ)": -0.92}, {"member": "bare C54-TiSi₂(001)", "note": "Hf(NMe₂)₄ → C₈H₂₃HfN₄* + H*, by C–H scission. Its product has a HfC₈H₂₃N₄ with no bond to the face or the layer. Whether that would stay wasn't calculated. Somewhere on its path inhibitors have moved across the face, with no barrier calculated for that.", "r²SCAN+rVV10": 0.08, "rev-vdW-DF2": 0.16, "optB88-vdW": -0.25}, {"member": "bare Mo(110)", "note": "Hf(NMe₂)₄ → C₈H₂₃HfN₄* + H*, by C–H scission. Its product has a HfC₈H₂₃N₄ with no bond to the face or the layer. Whether that would stay wasn't calculated.", "r²SCAN+rVV10": 2.41, "rev-vdW-DF2": 2.83, "optB88-vdW": 2.42}, {"member": "bare Pt(111)", "note": "Hf(NMe₂)₄ → C₈H₂₃HfN₄* + H*, by C–H scission. Its product has a HfC₈H₂₃N₄ with no bond to the face or the layer. Whether that would stay wasn't calculated. Somewhere on its path inhibitors have moved across the face, with no barrier calculated for that.", "r²SCAN+rVV10": 0.92, "rev-vdW-DF2": 1.41, "optB88-vdW": 1.09}, {"member": "bare Ru(0001)", "note": "Hf(NMe₂)₄ → C₈H₂₃HfN₄* + H*, by C–H scission. Its product has a HfC₈H₂₃N₄ with no bond to the face or the layer. Whether that would stay wasn't calculated.", "r²SCAN+rVV10": 0.54, "rev-vdW-DF2": 0.73, "optB88-vdW": 0.42}, {"member": "bare TiN(100)", "note": "[C₄H₇O]* + Hf(NMe₂)₄ → NMe₂* + [C₄H₇O]Hf(NMe₂)₃*, where the inhibitor's group is in square brackets. Its top is a constrained structure, and no saddle.", "r²SCAN+rVV10": 2.77, "rev-vdW-DF2": 3.4, "optB88-vdW": 2.88}, {"member": "bare W(110)", "note": "Hf(NMe₂)₄ → C₈H₂₃HfN₄* + H*, by C–H scission. Its product has a HfC₈H₂₃N₄ with no bond to the face or the layer. Whether that would stay wasn't calculated.", "r²SCAN+rVV10": 0.7, "rev-vdW-DF2": 0.86, "optB88-vdW": 0.55}, {"member": "bare cubic TaN(100), distorted", "note": "Hf(NMe₂)₄ → C₈H₂₃HfN₄* + H*, by C–H scission, on the face's metal atoms. Our TaN(100) has only three planes, which may be too few. ", "r²SCAN+rVV10": 1.5, "rev-vdW-DF2": 1.67, "optB88-vdW": 1.29}, {"member": "hydroxylated monoclinic ZrO₂(-111), with 4.5 bridging OH per nm²", "note": "[C₄H₈O]H* + Hf(NMe₂)₄ → [C₄H₈O]Hf(NMe₂)₃* + HNMe₂, where the inhibitor's group is in square brackets. Its top is a constrained structure, and no saddle. Somewhere on its path other bonds changed too, or an inhibitor was pushed up.", "r²SCAN+rVV10": -0.06, "rev-vdW-DF2": 0.26, "optB88-vdW": -0.22, "HSE06-D3(BJ)": -0.06, "ωB97M-V": -0.24}]}, {"quantity": "the whole precursor's adsorption energy on the layer with one molecule missing, in eV", "methods_and_checks": ["Plane-wave PAW DFT on slabs in the DFT code. Learned potentials proposed the structures, r²SCAN+rVV10 converged them, and any other method is a single point on those. Energies have no zero-point terms. Each member has the fastest of its searched reactions, by transition-state theory at 250 °C and 10 Pa, so the sort can change along the series. A product can fall back until its by-product leaves, or until a further step uses it up, which is assumed to take a second. An H atom that splits off an arriving molecule on a metal is assumed not to return. The layer is one packing in a small periodic cell, on an ideal slab, and a missing molecule repeats in every cell. A real layer has a range of gaps, and boundaries and dirt, and can spread aside to make room. A co-reactant can also change it, as by hydrolysing a silane's remaining ligands. So these numbers don't say whether a real film grows. No barrier in a layer has been checked against a measurement. Forty cases on layers were searched again, from another seed and with twice the effort. In r²SCAN+rVV10, 76 bound states moved by 0.06 eV on average (5% of the binding), and three were lower by 0.2 to 0.9 eV. 126 reactions' tops moved by 0.15 eV (13% of their mean distance from the gas's level): 12 were lower by 0.2 to 1.3 eV, and 14 higher by 0.2 to 1.0. So the fastest rate at 250 °C moved over a hundredfold on 17 of 75 faces. Both searches share their potentials and their rules for sites, and can miss the same path. These are calculated steps on ideal slabs, and no forecast of whether or where a film grows, even where the methods agree. A rule that we built on such steps called 22 of 50 published cases of selective deposition rightly (44%), where always saying “no selectivity” gets 25."], "members": [{"member": "bare C54-TiSi₂(001)", "r²SCAN+rVV10": -1.02, "rev-vdW-DF2": -0.9, "optB88-vdW": -1.3}, {"member": "bare Mo(110)", "r²SCAN+rVV10": -0.77, "rev-vdW-DF2": -0.63, "optB88-vdW": -0.94}, {"member": "bare Pt(111)", "r²SCAN+rVV10": -0.79, "rev-vdW-DF2": -0.54}, {"member": "bare Ru(0001)", "r²SCAN+rVV10": -1.16, "rev-vdW-DF2": -0.55, "optB88-vdW": -0.88}, {"member": "bare TiN(100)", "r²SCAN+rVV10": -0.84, "rev-vdW-DF2": -0.66, "optB88-vdW": -1.04}, {"member": "bare W(110)", "r²SCAN+rVV10": -1.18, "optB88-vdW": -1.3}, {"member": "bare cubic TaN(100), distorted", "note": "Our TaN(100) has only three planes, which may be too few. ", "r²SCAN+rVV10": -0.97, "rev-vdW-DF2": -0.83, "optB88-vdW": -1.15}, {"member": "hydroxylated monoclinic ZrO₂(-111), with 4.5 bridging OH per nm²", "r²SCAN+rVV10": -2.08, "rev-vdW-DF2": -1.51, "optB88-vdW": -2.0, "HSE06-D3(BJ)": -2.22, "ωB97M-V": -2.5}]}, {"quantity": "the energy of the fastest reaction's top on the layer with one molecule missing, from the reactants, in eV", "methods_and_checks": ["Plane-wave PAW DFT on slabs in the DFT code. Learned potentials proposed the structures, r²SCAN+rVV10 converged them, and any other method is a single point on those. Energies have no zero-point terms. Each member has the fastest of its searched reactions, by transition-state theory at 250 °C and 10 Pa, so the sort can change along the series. A product can fall back until its by-product leaves, or until a further step uses it up, which is assumed to take a second. An H atom that splits off an arriving molecule on a metal is assumed not to return. The layer is one packing in a small periodic cell, on an ideal slab, and a missing molecule repeats in every cell. A real layer has a range of gaps, and boundaries and dirt, and can spread aside to make room. A co-reactant can also change it, as by hydrolysing a silane's remaining ligands. So these numbers don't say whether a real film grows. No barrier in a layer has been checked against a measurement. Forty cases on layers were searched again, from another seed and with twice the effort. In r²SCAN+rVV10, 76 bound states moved by 0.06 eV on average (5% of the binding), and three were lower by 0.2 to 0.9 eV. 126 reactions' tops moved by 0.15 eV (13% of their mean distance from the gas's level): 12 were lower by 0.2 to 1.3 eV, and 14 higher by 0.2 to 1.0. So the fastest rate at 250 °C moved over a hundredfold on 17 of 75 faces. Both searches share their potentials and their rules for sites, and can miss the same path. These are calculated steps on ideal slabs, and no forecast of whether or where a film grows, even where the methods agree. A rule that we built on such steps called 22 of 50 published cases of selective deposition rightly (44%), where always saying “no selectivity” gets 25."], "members": [{"member": "bare C54-TiSi₂(001)", "note": "Hf(NMe₂)₄ → C₈H₂₃HfN₄* + H*, by C–H scission. Its product has a HfC₈H₂₃N₄ with no bond to the face or the layer. Whether that would stay wasn't calculated. Somewhere on its path inhibitors have moved across the face, with no barrier calculated for that.", "r²SCAN+rVV10": 0.26, "rev-vdW-DF2": 0.32, "optB88-vdW": -0.05}, {"member": "bare Mo(110)", "note": "Hf(NMe₂)₄ → C₈H₂₃HfN₄* + H*, by C–H scission. Its product has a HfC₈H₂₃N₄ with no bond to the face or the layer. Whether that would stay wasn't calculated.", "r²SCAN+rVV10": 1.42, "rev-vdW-DF2": 1.64, "optB88-vdW": 1.28}, {"member": "bare Pt(111)", "note": "Hf(NMe₂)₄ → C₈H₂₃HfN₄* + H*, by C–H scission. Its product has a HfC₈H₂₃N₄ with no bond to the face or the layer. Whether that would stay wasn't calculated.", "r²SCAN+rVV10": 0.12, "rev-vdW-DF2": 0.47, "optB88-vdW": 0.08}, {"member": "bare Ru(0001)", "note": "Hf(NMe₂)₄ → C₈H₂₃HfN₄* + H*, by C–H scission.", "r²SCAN+rVV10": -0.38, "rev-vdW-DF2": -0.14, "optB88-vdW": -0.4}, {"member": "bare TiN(100)", "note": "Hf(NMe₂)₄ → C₈H₂₃HfN₄* + H*, by C–H scission, on the face's metal atoms.", "r²SCAN+rVV10": 1.57, "rev-vdW-DF2": 1.99, "optB88-vdW": 1.44}, {"member": "bare W(110)", "note": "Hf(NMe₂)₄ → C₈H₂₃HfN₄* + H*, by C–H scission.", "r²SCAN+rVV10": -0.45, "rev-vdW-DF2": -0.2, "optB88-vdW": -0.38}, {"member": "bare cubic TaN(100), distorted", "note": "Hf(NMe₂)₄ → C₈H₂₃HfN₄* + H*, by C–H scission, on the face's metal atoms. Our TaN(100) has only three planes, which may be too few. ", "r²SCAN+rVV10": 0.19, "rev-vdW-DF2": 0.43, "optB88-vdW": 0.06}, {"member": "hydroxylated monoclinic ZrO₂(-111), with 4.5 bridging OH per nm²", "note": "O–H* + Hf(NMe₂)₄ → O–Hf(NMe₂)₃* + HNMe₂.", "r²SCAN+rVV10": -1.63, "rev-vdW-DF2": -1.03, "optB88-vdW": -1.49, "HSE06-D3(BJ)": -1.79, "ωB97M-V": -1.93}]}]}